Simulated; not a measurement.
{"material": "Pnma SrCaSi(001) on P6₃/mmc MoTe₂(0001)", "family": "junctions of semiconductors and insulators", "design": {"substrate": "MoTe2", "film": "SrCaSi", "fit": 1}, "method": "One abrupt interface between two stoichiometric slabs in vacuum, at 0 K, with the film strained to the substrate. Indices are on the axes of each space group's standard setting. Each crystal was relaxed beforehand in r²SCAN+rVV10 in VASP. The learned potential PET-MAD ranked its faces and endings, and with D3 chose the arrangement, and but for magnetic metals and some other magnets set the film's thinning and inner displacements and each slab's far face, which DFT holds as they are. r²SCAN+rVV10 in our DFT code (PAW, 480 eV, dipole correction) relaxed up to 6 Å on each side of the interface, and the same atoms of each slab alone, for up to three pairs of endings. The values are those of the pair with the highest work of separation less the cost of its two cuts, which is the potential's less what the bare slabs gain in DFT. Band edges are those of the unstrained bulk crystals in HSE06, plus any spin–orbit shift from r²SCAN in VASP, lined up by the atoms' potentials in each slab's middle, and followed to the interface along any field there.", "check_against_measurements": {"summary": "The valence offsets were compared with published measurements on 103 pairs, whatever face was measured, and the conduction offsets on 40, many of them derived from measured gaps. They were 0.91 and 0.93 eV off (root mean square). Half of the valence offsets were within 0.38 eV, but 19 missed by over 1 eV, and the worst by 3.9 eV. Sorted afterwards, those with a face that is said to be made neutral by a partly filled plane, or with a warning of a field, did no better than predicting no change, and those with a gap of over 6 eV were about 1.2 eV off. The work and the dipole are unchecked. About a fifth of the library was added after this comparison: most of its magnets, ordered alloys and semimetals, every crystal of over 24 atoms, and those with Pr, Nd or a noble gas.", "properties": {"valence offset": {"bar": "missed, with a mean error in a change of 0.92 eV, against a bar of 0.35 and 1.76 for predicting no change", "least_change_taken_as_resolved": "0.95 eV"}, "conduction offset": {"bar": "missed, with a mean error in a change of 0.70 eV, against a bar of 0.35 and 1.42 for predicting no change", "least_change_taken_as_resolved": "0.95 eV"}}}, "warnings": ["Nothing tests how far the two crystals would react in time, or whether this interface could be grown. Other faces, endings or oxygen contents can give very different values."], "caution": "Some of these results are doubtful; see the notes after them.", "substrate": {"formula": "MoTe2", "space_group": "P6_3/mmc", "lattice_lengths_A": [3.546, 3.546, 14.239], "face": "(0001)", "cells_in_the_ending": 1, "outer_planes_before_relaxing": "Te, Mo at 1.8 Å", "on_the_relaxed_bare_face": "each element's outermost atom lies at a depth of 0.0 Å for Te and 1.8 Å for Mo", "hse06_gap_eV": 1.21, "r2scan_rvv10_gap_without_spin_orbit_coupling_eV": 0.9, "spin_orbit_coupling_included": true, "bare_ionisation_energy_eV": 5.14, "bare_electron_affinity_eV": 3.93}, "film": {"formula": "SrCaSi", "space_group": "Pnma", "lattice_lengths_A": [8.066, 4.911, 9.105], "face": "(001)", "cells_in_the_ending": 1, "outer_planes_before_relaxing": "Sr, CaSi at 0.8 Å, CaSi at 2.5 Å", "on_the_relaxed_bare_face": "each element's outermost atom lies at a depth of 0.0 Å for Sr, 0.8 Å for Si and 0.9 Å for Ca", "note": "The lattice lengths are the unstrained crystal's, and the bare levels the strained film's.", "hse06_gap_eV": 0.84, "r2scan_rvv10_gap_without_spin_orbit_coupling_eV": 0.67, "spin_orbit_coupling_included": true, "bare_ionisation_energy_eV": 2.65, "bare_electron_affinity_eV": 1.81}, "fit": "2 cells of SrCaSi(001) on 7 of MoTe₂(0001), with [110] along [5-4-10], in 76.2 Å² and 144 atoms; the film is strained by +0.7% and −4.5% in the plane and +1.7% along its normal", "values": {"valence_offset_eV": 0.76, "conduction_offset_eV": 0.39, "work_of_separation_J_per_m2": 0.63, "shortest_distance_across_A": 3.25, "interface_dipole_eV": -1.73, "alignment": "staggered (type II), with the lower conduction edge in MoTe₂ and the higher valence edge in SrCaSi"}, "standard_errors": {}, "definitions": {"valence_offset_eV": "The film's valence edge less the substrate's.", "conduction_offset_eV": "The film's conduction edge less the substrate's.", "work_of_separation_J_per_m2": "The energy to part the interface into two relaxed slabs, with the film still strained.", "shortest_distance_across_A": "The shortest distance between an atom of the substrate and one of the film.", "interface_dipole_eV": "How far joining raises the film's levels against the substrate's, from where a common vacuum level puts them."}, "search": ["the learned potential PET-MAD, with D3's dispersion, relaxed 32 placings, and has a work of separation of 0.78 J/m² for this one", "MoTe₂ ends, before relaxing and in one cell of its face, in Te, Mo at 1.8 Å", "SrCaSi ends, before relaxing and in one cell of its face, in Sr, CaSi at 0.8 Å, CaSi at 2.5 Å"], "other_endings": [], "bonding": "shortest distance across 3.25 Å (Sr–Te, the film's atom first); contacts within 1.17 times their covalent radii and 0.7 Å of both atoms' shortest: Sr–Te 7.9 per nm² at 3.25–3.89 Å, Ca–Te 2.6 per nm² at 3.46–3.51 Å", "structure": {"cell_A": [[-1.773, 9.212, 0.0], [-7.092, -6.142, 0.0], [0.0, 0.0, 64.0]], "symbols": "Te Mo Te Te Mo Te Te Mo Te Te Mo Te Te Mo Te Te Mo Te Te Mo Te Te Mo Te Te Mo Te Te Mo Te Te Mo Te Te Mo Te Te Mo Te Te Mo Te Te Mo Te Te Mo Te Te Mo Te Te Mo Te Te Mo Te Te Mo Te Te Mo Te Te Mo Te Te Mo Te Te Mo Te Te Mo Te Te Mo Te Te Mo Te Te Mo Te Sr Si Ca Ca Si Sr Sr Si Ca Ca Si Sr Sr Si Ca Ca Si Sr Sr Si Ca Ca Si Sr Sr Si Ca Ca Si Sr Sr Si Ca Ca Si Sr Sr Si Ca Ca Si Sr Sr Si Ca Ca Si Sr Sr Si Ca Ca Si Sr Sr Si Ca Ca Si Sr", "substrate_atoms": 84, "positions_from_the_learned_potential_A": [[-3.55, -2.05, 7.33], [-5.33, -1.02, 9.12], [-3.55, -2.05, 10.92], [-5.32, -1.02, 14.4], [-3.55, -2.05, 16.19], [-5.32, -1.02, 17.99], [-3.55, -2.05, 21.52], [-5.32, -1.02, 23.31], [-3.55, -2.05, 25.11], [-5.3, -1.0, 28.6], [-3.5, -2.03, 30.38], [-5.27, -0.99, 32.13], [-5.32, 1.02, 7.33], [-7.1, 2.05, 9.12], [-5.32, 1.02, 10.92], [-7.09, 2.05, 14.4], [-5.32, 1.02, 16.19], [-7.09, 2.05, 17.99], [-5.32, 1.02, 21.52], [-7.09, 2.05, 23.31], [-5.32, 1.02, 25.11], [-7.07, 2.06, 28.59], [-5.3, 1.07, 30.4], [-7.08, 2.06, 32.2], [-1.78, 1.02, 7.33], [-3.55, 2.05, 9.12], [-1.78, 1.02, 10.92], [-3.55, 2.05, 14.4], [-1.77, 1.02, 16.19], [-3.55, 2.05, 17.99], [-1.77, 1.02, 21.52], [-3.55, 2.05, 23.31], [-1.77, 1.02, 25.11], [-3.52, 2.05, 28.6], [-1.77, 1.02, 30.42], [-3.53, 2.07, 32.24], [-3.55, 4.09, 7.33], [-5.33, 5.12, 9.12], [-3.55, 4.09, 10.92], [-5.32, 5.12, 14.4], [-3.55, 4.09, 16.19], [-5.32, 5.12, 17.99], [-3.55, 4.09, 21.52], [-5.32, 5.12, 23.31], [-3.55, 4.09, 25.11], [-5.3, 5.12, 28.59], [-3.53, 4.09, 30.39], [-5.34, 5.13, 32.14], [-7.1, 4.09, 7.33], [-7.1, -4.09, 9.12], [-7.1, 4.09, 10.92], [-7.09, -4.09, 14.4], [-7.09, 4.09, 16.19], [-7.09, -4.09, 17.99], [-7.09, 4.09, 21.52], [-7.09, -4.09, 23.31], [-7.09, 4.09, 25.11], [-7.09, -4.09, 28.6], [-7.09, 4.09, 30.38], [-7.08, -4.11, 32.19], [-7.1, -2.05, 7.33], [-1.78, 5.12, 9.12], [-7.1, -2.05, 10.92], [-1.77, 5.12, 14.4], [-7.09, -2.05, 16.19], [-1.77, 5.12, 17.99], [-7.09, -2.05, 21.52], [-1.77, 5.12, 23.31], [-7.09, -2.05, 25.11], [-1.76, 5.13, 28.6], [-7.08, -2.05, 30.39], [-1.74, 5.13, 32.16], [-1.78, 7.17, 7.33], [-1.78, -1.02, 9.12], [-1.78, 7.16, 10.92], [-1.77, -1.02, 14.4], [-1.77, 7.17, 16.19], [-1.77, -1.02, 17.99], [-1.77, 7.17, 21.52], [-1.77, -1.02, 23.31], [-1.77, 7.17, 25.11], [-1.74, -1.0, 28.6], [-1.75, 7.19, 30.39], [-1.75, -1.03, 32.21], [-4.27, -3.52, 56.67], [-7.07, -4.42, 55.82], [-5.39, 0.44, 55.77], [-6.9, 3.24, 54.3], [-3.47, -1.2, 54.09], [-6.43, -2.56, 53.38], [-5.11, 1.24, 52.05], [-6.57, 4.2, 51.42], [-3.78, -2.1, 51.04], [-6.78, -3.59, 49.72], [-5.77, -0.67, 49.34], [-7.22, 2.31, 48.73], [-4.12, -3.06, 47.4], [-7.1, -4.51, 46.79], [-5.45, 0.25, 46.41], [-6.88, 3.28, 45.09], [-3.46, -1.18, 44.71], [-6.45, -2.63, 44.1], [-5.12, 1.21, 42.77], [-6.57, 4.2, 42.16], [-3.78, -2.1, 41.78], [-6.78, -3.59, 40.46], [-5.77, -0.67, 40.08], [-7.22, 2.28, 39.36], [-4.14, -3.15, 38.1], [-7.1, -4.48, 37.4], [-5.41, 0.31, 37.2], [-6.94, 3.09, 35.56], [-3.5, -1.27, 35.79], [-6.37, -2.23, 34.91], [-1.61, 4.16, 56.67], [-4.41, 3.26, 55.82], [-2.73, 8.12, 55.77], [-2.47, 1.7, 54.3], [-7.9, 0.33, 54.09], [-3.77, 5.11, 53.38], [-0.67, -0.29, 52.05], [-2.14, 2.66, 51.42], [-1.12, 5.58, 51.04], [-4.12, 4.09, 49.72], [-3.11, 7.01, 49.34], [-2.79, 0.78, 48.73], [-1.46, 4.62, 47.4], [-4.44, 3.17, 46.79], [-2.79, 7.92, 46.41], [-2.45, 1.74, 45.09], [-7.89, 0.35, 44.71], [-3.79, 5.04, 44.1], [-0.69, -0.33, 42.77], [-2.14, 2.66, 42.16], [-1.12, 5.58, 41.78], [-4.12, 4.09, 40.46], [-3.11, 7.01, 40.08], [-2.8, 0.75, 39.39], [-1.48, 4.54, 38.12], [-4.41, 3.19, 37.39], [-2.78, 8.01, 37.21], [-2.52, 1.5, 35.53], [-7.91, 0.32, 35.83], [-3.6, 5.44, 34.91]], "relaxed_positions_A": [[-3.55, -2.05, 7.33], [-5.33, -1.02, 9.12], [-3.55, -2.05, 10.92], [-5.32, -1.02, 14.4], [-3.55, -2.05, 16.19], [-5.32, -1.02, 17.99], [-3.55, -2.05, 21.52], [-5.32, -1.02, 23.31], [-3.55, -2.05, 25.11], [-5.29, -1.0, 28.61], [-3.49, -2.03, 30.38], [-5.26, -0.99, 32.14], [-5.32, 1.02, 7.33], [-7.1, 2.05, 9.12], [-5.32, 1.02, 10.92], [-7.09, 2.05, 14.4], [-5.32, 1.02, 16.19], [-7.09, 2.05, 17.99], [-5.32, 1.02, 21.52], [-7.09, 2.05, 23.31], [-5.32, 1.02, 25.11], [-7.07, 2.04, 28.57], [-5.31, 1.07, 30.41], [-7.07, 2.07, 32.22], [-1.78, 1.02, 7.33], [-3.55, 2.05, 9.12], [-1.78, 1.02, 10.92], [-3.55, 2.05, 14.4], [-1.77, 1.02, 16.19], [-3.55, 2.05, 17.99], [-1.77, 1.02, 21.52], [-3.55, 2.05, 23.31], [-1.77, 1.02, 25.11], [-3.52, 2.05, 28.6], [-1.76, 1.0, 30.4], [-3.51, 2.07, 32.21], [-3.55, 4.09, 7.33], [-5.33, 5.12, 9.12], [-3.55, 4.09, 10.92], [-5.32, 5.12, 14.4], [-3.55, 4.09, 16.19], [-5.32, 5.12, 17.99], [-3.55, 4.09, 21.52], [-5.32, 5.12, 23.31], [-3.55, 4.09, 25.11], [-5.3, 5.12, 28.59], [-3.52, 4.09, 30.38], [-5.34, 5.12, 32.14], [-7.1, 4.09, 7.33], [-7.1, -4.09, 9.12], [-7.1, 4.09, 10.92], [-7.09, -4.09, 14.4], [-7.09, 4.09, 16.19], [-7.09, -4.09, 17.99], [-7.09, 4.09, 21.52], [-7.09, -4.09, 23.31], [-7.09, 4.09, 25.11], [-7.09, -4.1, 28.59], [-7.09, 4.06, 30.36], [-7.07, -4.12, 32.18], [-7.1, -2.05, 7.33], [-1.78, 5.12, 9.12], [-7.1, -2.05, 10.92], [-1.77, 5.12, 14.4], [-7.09, -2.05, 16.19], [-1.77, 5.12, 17.99], [-7.09, -2.05, 21.52], [-1.77, 5.12, 23.31], [-7.09, -2.05, 25.11], [-1.75, 5.13, 28.6], [-7.07, -2.06, 30.38], [-1.73, 5.12, 32.17], [-1.78, 7.17, 7.33], [-1.78, -1.02, 9.12], [-1.78, 7.16, 10.92], [-1.77, -1.02, 14.4], [-1.77, 7.17, 16.19], [-1.77, -1.02, 17.99], [-1.77, 7.17, 21.52], [-1.77, -1.02, 23.31], [-1.77, 7.17, 25.11], [-1.73, -1.02, 28.59], [-1.73, 7.19, 30.4], [-1.75, -1.03, 32.22], [-4.28, -3.51, 56.66], [-7.08, -4.42, 55.82], [-5.39, 0.45, 55.77], [-6.9, 3.24, 54.3], [-3.48, -1.2, 54.09], [-6.43, -2.56, 53.38], [-5.11, 1.24, 52.05], [-6.57, 4.2, 51.42], [-3.79, -2.1, 51.04], [-6.79, -3.59, 49.72], [-5.77, -0.67, 49.34], [-7.23, 2.32, 48.73], [-4.12, -3.06, 47.4], [-7.1, -4.51, 46.79], [-5.46, 0.25, 46.41], [-6.89, 3.28, 45.09], [-3.47, -1.18, 44.71], [-6.45, -2.63, 44.1], [-5.12, 1.21, 42.77], [-6.57, 4.2, 42.16], [-3.79, -2.1, 41.78], [-6.79, -3.59, 40.46], [-5.77, -0.67, 40.08], [-7.23, 2.3, 39.38], [-4.15, -3.12, 38.12], [-7.11, -4.47, 37.41], [-5.42, 0.32, 37.21], [-6.96, 3.07, 35.53], [-3.52, -1.27, 35.75], [-6.38, -2.23, 34.93], [-1.62, 4.16, 56.66], [-4.42, 3.26, 55.82], [-2.73, 8.13, 55.77], [-2.47, 1.7, 54.3], [-7.91, 0.34, 54.09], [-3.77, 5.12, 53.38], [-0.68, -0.29, 52.05], [-2.14, 2.66, 51.42], [-1.13, 5.58, 51.04], [-4.13, 4.09, 49.72], [-3.11, 7.01, 49.34], [-2.8, 0.78, 48.73], [-1.46, 4.62, 47.4], [-4.45, 3.17, 46.79], [-2.8, 7.93, 46.41], [-2.46, 1.74, 45.09], [-7.9, 0.36, 44.71], [-3.79, 5.05, 44.1], [-0.69, -0.33, 42.77], [-2.14, 2.66, 42.16], [-1.13, 5.58, 41.78], [-4.13, 4.09, 40.46], [-3.11, 7.01, 40.08], [-2.8, 0.77, 39.41], [-1.48, 4.57, 38.15], [-4.43, 3.2, 37.42], [-2.79, 8.02, 37.2], [-2.55, 1.51, 35.53], [-7.92, 0.32, 35.8], [-3.62, 5.41, 34.96]], "largest_force_eV_per_A": 0.077}, "notes_on_the_results": {"warnings": ["Alone, the slab of SrCaSi has states deep in its gap, as a face that isn't fully reconstructed does. Its bare levels, the dipole and the work may therefore be far from a real surface's, and so may the line-up where the crystals hardly bond.", "The joined cell has next to no gap in r²SCAN, so the offsets depend on how the states there are filled."]}, "run_times": ["structure search with the learned potential PET-MAD and D3 (144 atoms): 108 s on 16 vCPUs (AMD EPYC).", "r²SCAN+rVV10 potentials and edges of a bulk crystal in our DFT code, 2 runs (6 to 12 atoms): 4 to 6 s each on 16 vCPUs (AMD EPYC).", "HSE06 band edges of a bulk crystal in our DFT code, 2 runs (6 to 12 atoms): 9 to 31 s each on 16 vCPUs (AMD EPYC, Intel Xeon).", "r²SCAN+rVV10 relaxation of a slab in our DFT code, 3 runs (60 to 144 atoms): 21 to 506 s each on 16 vCPUs (AMD EPYC).", "r²SCAN+rVV10 single point of a slab in our DFT code (144 atoms): 407 s on 60 vCPUs (AMD EPYC).", "r²SCAN+rVV10 single point of a slab in our DFT code, 2 runs (60 to 84 atoms): 66 to 101 s each on 16 vCPUs (AMD EPYC)."]}